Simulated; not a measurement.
{"material": "amorphous Sb₂₂S₅₃.₈Se₂₄.₂", "family": "chalcogenide glasses", "design": {"Ge": 0, "As": 0, "Sb": 22, "Si": 0, "Ga": 0, "chalcogens": {"S": 69, "Se": 31}}, "nominal_atomic_percent": {"Sb": 22, "S": 53.82, "Se": 24.18}, "method": "One small cell of this glass. Two learned potentials were used, both NEPs fitted to r²SCAN-D3. The second is the first, fitted further with 1,739 structures of Sb with S, Se or Te. The second quenched this cell from the melt, at the density of its own larger glasses. The first's quench, which is also among the runs, only gave the glass's own record its density. r²SCAN-D3 in the DFT code relaxed the atoms without spin, with the volume held, and HSE06 was run on the result. A gap lies between a cell's highest filled and lowest empty levels at Γ. The gap without tail states leaves about four orbitals per hundred atoms out of each band. The formation energy is from the elements' crystals, with no correction. The quench is many orders of magnitude faster than any real melt's, and the glass has no hydrogen or pores, so a deposited film may be denser or lighter. This composition may crystallise or unmix when it is really melted. The potentials' structures are approximate, which can leave the gaps a little too narrow, and the second's haven't been compared with measurements. No glass with Sb and without Ge was compared with measurements.", "check_against_measurements": "None of these values has been checked against measurements.", "atoms_in_the_cell": {"S": 44, "Sb": 18, "Se": 20}, "shows_crystalline_order": false, "formation_energy_ev_per_atom": -0.057, "r2scan_gap_ev": null, "r2scan_gap_without_tail_states_ev": 1.708, "hse06_gap_ev": null, "hse06_gap_without_tail_states_ev": 2.243, "relaxation": {"converged": true, "largest_force_left_ev_per_angstrom": 0.055}, "structure_from_the_learned_potential": {"cubic_cell_side_angstrom": 13.314, "positions_angstrom": {"S": [[10.593, 9.885, 1.666], [10.682, 0.032, 9.284], [3.056, 6.354, 12.351], [7.224, 11.999, 9.175], [5.612, 1.375, 5.388], [8.921, 8.064, 4.163], [4.838, 9.175, 10.355], [10.162, 1.251, 3.751], [6.94, 7.525, 1.627], [3.672, 7.845, 2.013], [1.188, 11.544, 2.316], [2.78, 2.158, 8.538], [0.117, 8.857, 6.325], [5.22, 6.528, 2.189], [13.169, 7.853, 0.522], [6.698, 1.624, 2.271], [13.021, 2.49, 7.279], [7.356, 8.9, 3.09], [12.098, 4.632, 0.604], [1.485, 1.429, 7.188], [11.856, 6.715, 3.74], [3.268, 11.199, 5.649], [2.433, 4.616, 6.021], [8.284, 8.703, 9.415], [1.01, 8.6, 10.08], [8.503, 5.03, 12.71], [6.243, 0.31, 3.746], [4.954, 10.256, 4.896], [1.898, 2.207, 0.694], [1.56, 3.264, 2.384], [4.869, 2.219, 1.5], [11.439, 7.127, 8.557], [12.584, 12.331, 5.412], [9.611, 6.455, 11.758], [8.705, 4.485, 3.269], [7.689, 10.907, 12.845], [0.524, 12.123, 10.798], [6.166, 5.958, 10.304], [4.243, 11.7, 0.89], [0.134, 1.255, 0.272], [3.148, 8.084, 0.017], [7.295, 1.944, 6.366], [4.641, 2.845, 11.408], [11.105, 9.613, 11.364]], "Sb": [[10.876, 3.636, 4.062], [9.027, 11.776, 1.38], [0.264, 4.954, 7.191], [10.196, 3.246, 13.049], [4.003, 6.953, 9.645], [12.847, 0.137, 2.471], [12.79, 6.731, 10.628], [7.78, 4.561, 5.549], [11.084, 6.782, 1.274], [11.661, 10.053, 5.058], [5.694, 9.56, 7.2], [9.143, 6.409, 9.171], [12.454, 10.196, 0.04], [10.564, 0.362, 6.033], [6.683, 2.28, 10.101], [12.648, 10.323, 9.548], [8.897, 12.358, 11.105], [6.845, 8.116, 11.342]], "Se": [[3.821, 3.924, 7.56], [7.841, 1.22, 12.144], [1.071, 4.904, 9.648], [1.484, 8.494, 4.633], [3.369, 10.683, 7.815], [5.52, 0.018, 9.487], [2.461, 11.151, 11.295], [3.131, 12.514, 2.598], [8.792, 11.771, 5.587], [5.488, 3.721, 13.227], [10.793, 3.391, 10.504], [10.735, 13.049, 13.239], [9.936, 10.24, 6.999], [0.727, 6.412, 3.753], [8.131, 7.266, 6.081], [0.96, 1.791, 3.948], [3.44, 12.889, 12.522], [10.111, 3.951, 6.549], [4.744, 7.191, 7.057], [11.984, 1.334, 10.418]]}}, "structure_relaxed_by_dft": {"cubic_cell_side_angstrom": 13.314, "positions_angstrom": {"S": [[10.373, 9.846, 1.606], [10.97, 0.283, 9.546], [2.473, 6.579, 12.143], [7.91, 12.273, 8.853], [5.792, 1.204, 5.077], [8.344, 8.642, 4.062], [4.754, 9.108, 10.216], [10.498, 1.443, 3.753], [6.871, 7.473, 1.307], [3.617, 7.155, 1.937], [1.466, 11.458, 2.483], [2.446, 1.868, 9.052], [0.536, 9.044, 6.16], [5.462, 6.175, 2.025], [12.804, 7.714, 0.661], [6.95, 1.655, 1.932], [12.937, 2.439, 7.439], [7.026, 9.107, 2.559], [11.651, 4.523, 1.513], [1.39, 1.326, 7.458], [11.484, 6.964, 4.027], [3.337, 11.354, 5.551], [2.625, 4.106, 6.415], [8.153, 8.575, 9.239], [1.012, 8.779, 9.565], [8.509, 5.07, 12.707], [6.44, 0.284, 3.336], [4.678, 9.995, 4.873], [1.818, 2.597, 0.92], [1.407, 3.324, 2.764], [4.989, 2.211, 1.274], [11.36, 7.222, 8.504], [12.77, 12.471, 5.698], [9.622, 6.572, 11.836], [8.715, 4.573, 3.579], [7.738, 11.068, 12.427], [0.625, 12.055, 11.217], [6.012, 5.854, 10.526], [4.504, 11.453, 0.855], [0.179, 1.392, 0.562], [3.249, 7.962, 0.097], [7.498, 1.75, 6.076], [4.588, 2.561, 11.128], [11.106, 9.732, 11.236]], "Sb": [[10.955, 3.844, 4.305], [8.815, 11.712, 1.218], [0.344, 4.858, 7.215], [10.039, 3.239, 0.119], [3.843, 6.815, 9.752], [13.089, 0.004, 2.627], [12.858, 7.058, 10.527], [7.72, 4.252, 5.806], [10.714, 6.867, 1.595], [11.997, 10.198, 4.998], [5.779, 9.321, 7.091], [9.216, 6.363, 9.301], [12.302, 10.105, 0.099], [10.644, 0.425, 6.004], [6.591, 2.251, 9.701], [12.703, 10.663, 9.573], [9.113, 12.641, 11.077], [6.773, 8.118, 11.243]], "Se": [[3.758, 3.692, 8.218], [7.905, 1.47, 11.782], [0.929, 5.001, 9.693], [1.361, 8.408, 4.222], [3.5, 11.524, 7.651], [5.915, 13.044, 9.221], [2.589, 10.884, 11.189], [3.378, 12.575, 2.363], [9.072, 11.752, 5.283], [5.178, 3.668, 12.993], [11.288, 3.523, 11.158], [10.679, 13.036, 13.297], [10.058, 10.165, 6.738], [0.281, 6.344, 3.909], [7.046, 7.57, 5.499], [1.381, 1.513, 4.048], [4.064, 12.383, 12.204], [10.006, 3.881, 6.894], [4.182, 7.341, 7.072], [12.237, 1.375, 10.905]]}}, "notes_on_the_results": {"why_null": "Values of r2scan_gap_ev and hse06_gap_ev that aren't known to be sound are left out."}, "run_times": ["the first learned potential's quench at 0.5 K/ps in LAMMPS, 4 melts to a run, 4 runs (399 to 401 atoms): 4,946 to 6,105 s each on 4 vCPUs (AMD EPYC, Intel Xeon).", "the second learned potential's quench at 0.5 K/ps in LAMMPS, 16 melts to a run: 7,625 s on 16 vCPUs (AMD EPYC).", "the second learned potential's quench of small cells in LAMMPS, 6 cells to a run: 125 s on 8 vCPUs (AMD EPYC).", "r²SCAN-D3 relaxation of the atoms in the DFT code, 6 cells to a run: 301 s on 16 vCPUs (AMD EPYC).", "HSE06 single point, 6 cells to a run: 130 s on 16 vCPUs (AMD EPYC).", "r²SCAN-D3 single point, 6 cells to a run: 70 s on 16 vCPUs (Intel Xeon)."]}